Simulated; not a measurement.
{"material": "amorphous Si₁₃Ge₁₀Sb₁₀Te₃₄.₈S₃₂.₂", "family": "chalcogenide glasses", "design": {"Ge": 10, "As": 0, "Sb": 10, "Si": 13, "Ga": 0, "chalcogens": {"Te": 52, "S": 48}}, "nominal_atomic_percent": {"Si": 13, "Ge": 10, "Sb": 10, "Te": 34.84, "S": 32.16}, "method": "One small cell of this glass, which a learned potential quenched from the melt. r²SCAN-D3 in the DFT code relaxed the atoms without spin, in a cell whose volume the potential had set, and HSE06 was run on the result. A gap lies between a cell's highest filled and lowest empty levels at Γ. The gap without tail states leaves about four orbitals per hundred atoms out of each band. The formation energy is from the elements' crystals, with no correction. The quench is many orders of magnitude faster than any real melt's, and the glass has no hydrogen or pores, so a deposited film may be denser or lighter. This composition may crystallise or unmix when it is really melted. In tests r²SCAN-D3 lowered the potential's resting cells by 20 to 75 meV/atom, so the potential's structures are approximate.", "check_against_measurements": "None of these values has been checked against measurements.", "atoms_in_the_cell": {"Ge": 8, "S": 26, "Sb": 8, "Si": 10, "Te": 28}, "shows_crystalline_order": false, "formation_energy_ev_per_atom": -0.243, "r2scan_gap_ev": 0.718, "r2scan_gap_without_tail_states_ev": 1.371, "hse06_gap_ev": 1.012, "hse06_gap_without_tail_states_ev": 1.804, "relaxation": {"converged": true, "steps": 15, "energy_change_ev": -1.601, "largest_force_left_ev_per_angstrom": 0.046}, "structure_from_the_learned_potential": {"cubic_cell_side_angstrom": 13.804, "positions_angstrom": {"Ge": [[9.364, 11.202, 7.453], [8.761, 3.835, 9.234], [8.073, 8.165, 2.253], [12.284, 2.798, 10.37], [6.361, 6.839, 10.052], [4.854, 4.855, 9.882], [4.02, 7.875, 7.54], [8.525, 13.614, 0.828]], "S": [[11.415, 13.1, 3.908], [12.497, 7.084, 0.656], [12.351, 1.038, 9.012], [1.952, 7.348, 13.014], [8.697, 0.907, 2.794], [3.223, 10.243, 11.278], [0.991, 8.144, 2.663], [0.353, 9.107, 10.272], [0.466, 10.158, 13.64], [7.94, 11.464, 1.038], [9.64, 3.555, 7.208], [11.669, 2.719, 2.6], [2.907, 0.092, 11.809], [0.171, 0.261, 1.762], [8.984, 7.778, 13.673], [7.175, 4.989, 13.07], [0.309, 1.412, 4.777], [2.361, 1.811, 9.142], [5.835, 8.06, 11.882], [5.93, 8.446, 8.517], [11.341, 9.001, 3.41], [1.283, 12.308, 9.026], [5.965, 7.618, 1.318], [10.729, 13.802, 0.395], [12.421, 5.96, 4.091], [2.557, 9.629, 7.654]], "Sb": [[11.602, 2.009, 6.868], [6.447, 2.174, 5.032], [9.422, 5.296, 0.225], [4.903, 5.664, 3.819], [4.292, 12.446, 6.095], [10.617, 7.333, 5.069], [5.749, 11.444, 13.753], [8.125, 0.209, 10.289]], "Si": [[1.515, 9.209, 12.057], [12.74, 7.545, 2.732], [6.951, 7.073, 13.351], [0.541, 8.167, 0.58], [13.725, 2.134, 2.77], [2.315, 2.1, 11.271], [13.517, 13.409, 3.764], [10.777, 0.749, 2.422], [2.883, 13.588, 9.68], [1.955, 10.333, 9.564]], "Te": [[1.535, 3.894, 2.022], [8.905, 6.378, 9.721], [12.547, 5.176, 9.31], [4.313, 10.138, 2.037], [8.83, 13.768, 7.469], [2.37, 4.632, 4.582], [0.145, 2.764, 12.4], [5.12, 12.706, 8.897], [12.096, 8.296, 7.385], [5.667, 3.023, 2.485], [11.928, 10.983, 6.932], [3.004, 5.56, 8.177], [6.394, 4.852, 6.04], [8.729, 10.101, 9.753], [6.335, 2.837, 9.04], [9.804, 2.505, 11.318], [7.99, 10.037, 5.559], [0.856, 11.38, 4.62], [6.775, 12.405, 4.74], [4.377, 8.319, 5.015], [5.01, 0.159, 1.098], [3.834, 3.93, 12.122], [7.005, 1.264, 13.114], [3.027, 12.384, 2.999], [8.64, 5.55, 2.919], [13.536, 4.12, 7.015], [3.869, 1.404, 5.791], [9.941, 12.032, 11.25]]}}, "structure_relaxed_by_dft": {"cubic_cell_side_angstrom": 13.804, "positions_angstrom": {"Ge": [[9.587, 11.2, 7.318], [8.754, 3.965, 9.378], [8.085, 8.211, 2.413], [12.411, 2.844, 10.259], [6.468, 6.904, 10.159], [4.903, 4.969, 10.125], [3.964, 7.872, 7.61], [8.466, 13.428, 0.736]], "S": [[11.271, 13.058, 3.921], [12.394, 7.224, 0.601], [12.68, 1.571, 8.456], [1.712, 7.429, 12.84], [8.576, 0.835, 2.657], [3.204, 10.238, 11.337], [0.986, 8.033, 2.606], [0.192, 9.587, 10.312], [0.406, 10.276, 13.732], [7.829, 11.316, 1.007], [9.422, 3.599, 7.26], [11.567, 2.522, 2.396], [3.28, 0.111, 11.915], [0.067, 13.8, 1.693], [9.016, 7.808, 0.048], [7.219, 5.043, 13.19], [0.269, 1.324, 4.616], [2.903, 1.832, 9.183], [6.044, 8.211, 11.932], [6.019, 8.231, 8.436], [11.332, 8.916, 3.45], [1.646, 12.556, 9.063], [5.957, 7.658, 1.409], [10.69, 13.49, 0.409], [12.431, 5.807, 3.955], [2.653, 9.741, 7.755]], "Sb": [[11.629, 2.767, 6.607], [6.349, 2.347, 4.997], [9.448, 5.359, 0.516], [4.429, 5.538, 3.48], [4.541, 12.081, 5.896], [10.806, 7.238, 5.187], [5.545, 11.468, 0.015], [7.805, 0.166, 9.884]], "Si": [[1.385, 9.394, 12.062], [12.71, 7.476, 2.708], [6.979, 7.13, 13.469], [0.472, 8.235, 0.561], [13.629, 1.941, 2.609], [2.543, 2.034, 11.288], [13.387, 13.281, 3.729], [10.649, 0.588, 2.355], [3.363, 13.606, 9.802], [1.993, 10.499, 9.594]], "Te": [[1.196, 3.878, 1.878], [9.036, 6.488, 9.898], [12.612, 5.388, 9.75], [4.112, 10.013, 1.982], [9.024, 13.72, 7.314], [2.113, 4.31, 4.463], [0.121, 1.88, 12.135], [5.468, 12.334, 9.177], [12.566, 8.344, 7.191], [5.713, 3.129, 2.405], [12.234, 11.075, 6.957], [2.815, 5.972, 8.992], [5.66, 4.965, 5.9], [8.996, 10.059, 9.61], [6.305, 3.118, 8.92], [9.971, 2.47, 11.198], [8.006, 9.852, 5.692], [0.665, 11.265, 4.68], [6.901, 11.983, 4.424], [4.316, 8.282, 5.112], [4.943, 0.146, 1.29], [3.847, 3.955, 12.321], [6.801, 0.95, 13.087], [3.083, 12.204, 3.334], [8.659, 5.604, 3.16], [13.242, 5.08, 7.098], [3.963, 1.061, 5.738], [9.632, 12.211, 11.121]]}}, "run_times": ["a learned potential's quench at 0.5 K/ps in LAMMPS, 4 melts to a run, 4 runs (399 to 401 atoms): 6,942 to 7,009 s each on 4 vCPUs (AMD EPYC).", "a learned potential's quench of 6 small cells in LAMMPS (80 atoms): 204 s on 4 vCPUs (AMD EPYC).", "r²SCAN-D3 relaxation, 6 runs (79 to 81 atoms): 188 to 677 s each on 16 vCPUs (AMD EPYC, Intel Xeon).", "r²SCAN-D3 single point, 6 runs (79 to 81 atoms): 18 to 55 s each on 16 vCPUs (Intel Xeon).", "HSE06 single point, 6 runs (79 to 81 atoms): 104 to 221 s each on 16 vCPUs (AMD EPYC, Intel Xeon)."]}